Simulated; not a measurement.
{"title": "Diffusion of F through Ti₂AlC, as an interstitial", "series": ["F in conducting carbides, between the sites", "Light impurities in Ti₂AlC, between the sites"], "method": "Plane-wave PAW DFT in VASP 6.6.1, in a neutral periodic cell of the ideal crystal, of fixed size, with no spin–orbit coupling. The supercells have no spin, though PBEsol tested the guest's main structures for a moment. The learned potentials PET-OMat-S 1.0 and PET-MAD-S 1.6 proposed structures and shaped the optimiser's steps, and give none of the values. r²SCAN relaxed them with quicker settings: a coarse 2×2×2 k-mesh, a smearing of 0.2 eV, a cutoff of 400 eV, and softer PAW datasets, some with fewer semicore shells. Those also gave the guest's force constants, by central differences with the host held still. Its final energies are single points at 500 eV, with the recommended or harder datasets, on a 5×5×4 mesh in the coarse mesh's density (Harris's energy), extrapolated from a smearing of 0.1 eV to none. For those each structure was given any symmetry that it had within 0.1 Å, and stretched to those datasets' lattice, which was relaxed at 800 eV. r²SCAN+rVV10, PBEsol and RPBE gave single points at those structures on the coarse mesh, stretched to each one's own lattice (for r²SCAN+rVV10 only to first order, by the pressure), and take r²SCAN's correction for the mesh and its force constants. Each relaxed its own gases and elements.", "search": "Between them the potentials found 27 forms and tried 136 paths. r²SCAN's runs on those that could matter numbered 29 for single points, 1 for relaxations and 6 for searches for saddles. Each new saddle that converged was followed down to its ends. Twenty random cases were searched again, harder and from another seed but with the same potentials. They gave no path that was over 0.02 eV (1%) lower. The guest may push out a host atom that stays near, but the crystal has no other defect. In a real film, grain boundaries are often much faster than the lattice.", "definitions": "A migration barrier is the highest saddle of the lowest path found on which the guest can travel without end in those directions, over its lowest form. Directions are on the conventional cell's three axes. The diffusivity is a lone interstitial's, from harmonic transition-state theory for each hop found, summed over the crystal's network of them. It counts only the guest's own vibrations, and leaves out the host's, tunnelling, recrossing, expansion, melting and changes of phase. The theory fails where a barrier is under a few kT, and an error of 0.1 eV is 0.75 decades at 400 °C. The activation energy and D₀ are those of the tangent to ln D against 1/kT. The permeability is the interstitials' steady flux times a film's thickness, with 1 bar of each named gas on one side and no guest on the other. It assumes a dilute solution, surfaces in equilibrium with the gases, and that no compound of the guest forms, so under a reactive gas it's only a coefficient, to be scaled down to the guest's real activity. A relaxation volume is the defect's swelling of the crystal at a fixed shape: the rise in the cell's pressure times its volume, over the bulk modulus for an even scaling of the perfect crystal. A free crystal's can differ much where the crystal is anisotropic or its atoms shift under pressure, and a small one even in sign. The strain energy is roughly what the even swelling would release, and hasn't been taken off.", "known_errors": "We found no sound measurement for this sort of guest and host, so these values are unchecked. In tests, a still finer mesh moved barriers by up to 0.04 eV (3%) in eight cases, harder datasets at 600 eV by up to 0.01 eV (1%) in six, and a self-consistent density by as much in five. The fine mesh's own correction can be 0.2 eV (about 10%), so the path that the coarse one chose may not be quite the lowest. The cell's size wasn't tested. Relaxation volumes come from the coarse mesh, and were up to 12% off for five interstitials, and probably about 20% for copper's vacancy, though one doubtful test gave 50%. A hop that seemed to lie well under the highest had only one single point, which can miss its top.", "host": {"name": "Ti₂AlC", "structure": "layered MAX phase", "space_group": "P6_3/mmc (194)", "r²SCAN lattice constants, Å": [3.057, 3.057, 13.713], "r²SCAN bulk modulus, under a uniform stretch with no relaxation, GPa": 170, "supercell": "128 sites, about 12 Å or more from their images", "formation energy, eV per atom": {"r²SCAN": -0.82, "r²SCAN+rVV10": -0.82, "PBEsol": -0.76, "RPBE": -0.73}, "r²SCAN mean Bader charges, e": {"Ti": 1.42, "Al": -0.82, "C": -2.02}}, "traps": "In r²SCAN, the Al vacancy binds this guest by 1.79 eV. In r²SCAN, the C vacancy binds this guest by 1.43 eV. In r²SCAN, the Ti vacancy binds this guest by 1.91 eV. That vacancy isn't a plain one: when alone a host atom takes another element's site, and with the guest a host atom takes another element's site. Such traps lower the effective diffusivity, but not the steady permeation by interstitials.", "values": {"migration barrier within the (0 0 1) plane, eV": {"static": {"r²SCAN": 0.94, "r²SCAN+rVV10": 0.98, "PBEsol": 1.01, "RPBE": 0.86}, "with zero-point energies": {"r²SCAN": 0.94, "r²SCAN+rVV10": 0.98, "PBEsol": 1.01, "RPBE": 0.86}}, "migration barrier in all three dimensions, eV": {"static": {"r²SCAN": 5.22, "r²SCAN+rVV10": 5.26, "PBEsol": 5.07, "RPBE": 4.95}, "with zero-point energies": {"r²SCAN": 5.24, "r²SCAN+rVV10": 5.27, "PBEsol": 5.08, "RPBE": 4.96}}, "agreement": "r²SCAN, r²SCAN+rVV10, PBEsol and RPBE put the lowest static barrier from 0.86 to 1.01 eV, a spread of 16% of r²SCAN's value.", "diffusivity in the fastest direction": {"direction, in r²SCAN at 400 °C": "within the (0 0 1) plane", "log₁₀ D, with D in m²/s": {"100 °C": {"r²SCAN": -19.1, "r²SCAN+rVV10": -19.7, "PBEsol": -20.1, "RPBE": -18.0}, "400 °C": {"r²SCAN": -13.4, "r²SCAN+rVV10": -13.7, "PBEsol": -14.0, "RPBE": -12.8}, "800 °C": {"r²SCAN": -10.7, "r²SCAN+rVV10": -10.9, "PBEsol": -11.1, "RPBE": -10.3}}, "activation energy at 400 °C, eV": {"r²SCAN": 0.95, "r²SCAN+rVV10": 1.0, "PBEsol": 1.03, "RPBE": 0.87}, "log₁₀ D₀ at 400 °C, with D₀ in m²/s": {"r²SCAN": -6.3, "r²SCAN+rVV10": -6.3, "PBEsol": -6.3, "RPBE": -6.3}}, "diffusivity in the slowest direction": {"direction, in r²SCAN at 400 °C": "along [0 0 1]", "log₁₀ D, with D in m²/s": {"100 °C": {"r²SCAN": -75.8, "r²SCAN+rVV10": -76.3, "PBEsol": -73.7, "RPBE": -72.1}, "400 °C": {"r²SCAN": -44.4, "r²SCAN+rVV10": -44.7, "PBEsol": -43.2, "RPBE": -42.3}, "800 °C": {"r²SCAN": -29.9, "r²SCAN+rVV10": -30.0, "PBEsol": -29.2, "RPBE": -28.6}}, "activation energy at 400 °C, eV": {"r²SCAN": 5.21, "r²SCAN+rVV10": 5.24, "PBEsol": 5.05, "RPBE": 4.94}, "log₁₀ D₀ at 400 °C, with D₀ in m²/s": {"r²SCAN": -5.4, "r²SCAN+rVV10": -5.4, "PBEsol": -5.4, "RPBE": -5.3}}, "log₁₀ of the permeability in the fastest direction, in atoms m⁻¹ s⁻¹": {"under F₂": {"100 °C": {"r²SCAN": 48.6, "r²SCAN+rVV10": 49.4, "PBEsol": 44.6, "RPBE": 41.1}, "400 °C": {"r²SCAN": 35.1, "r²SCAN+rVV10": 35.5, "PBEsol": 32.9, "RPBE": 30.9}, "800 °C": {"r²SCAN": 28.9, "r²SCAN+rVV10": 29.2, "PBEsol": 27.5, "RPBE": 26.3}}, "under HF and H₂": {"100 °C": {"r²SCAN": 11.2, "r²SCAN+rVV10": 12.0, "PBEsol": 7.5, "RPBE": 5.3}, "400 °C": {"r²SCAN": 14.2, "r²SCAN+rVV10": 14.6, "PBEsol": 12.1, "RPBE": 10.9}, "800 °C": {"r²SCAN": 15.7, "r²SCAN+rVV10": 16.0, "PBEsol": 14.4, "RPBE": 13.7}}}}, "the lowest form, in r²SCAN": {"form": "The guest lies 1.76 Å from the nearest site, which is one of Al.", "guest's nearest atoms' distances, Å": {"Al": [2.14, 2.14, 2.14], "Ti": [2.22, 2.22]}, "guest's Bader charge, e": -1.03, "guest's Bader volume, Å³": 11.0, "quanta of the guest's vibrations, meV": [21, 21, 35], "relaxation volume, Å³": 0.9, "strain energy of the fixed cell, eV": 0.0, "atoms around the guest (x y z from it, Å)": "Al 1.85 1.07 0.00; Al 0.00 -2.14 0.00; Al -1.85 1.07 0.00; Ti 0.00 0.00 2.22; Ti 0.00 0.00 -2.22; Al -3.04 -1.76 0.00; Al 3.04 -1.76 0.00; Al 0.00 3.51 0.00"}, "the highest saddle for travel within the (0 0 1) plane, in r²SCAN": {"on a hop in which": "the guest moves 1.95 Å", "form": "The guest lies 1.05 Å from the nearest site, which is one of Al. Site with no atom of its own within 0.7 Å: Al (1.1 Å from the guest). An atom of Al (1.8 Å from the guest) lies off the sites, or shares one.", "guest's nearest atoms' distances, Å": {"Al": [1.78], "Ti": [1.97]}, "guest's Bader charge, e": -0.96, "guest's Bader volume, Å³": 11.6, "quanta of the guest's vibrations across the path, meV": [14, 64], "relaxation volume, Å³": 5.3, "strain energy of the fixed cell, eV": 0.01, "atoms around the guest (x y z from it, Å)": "Al 0.00 -1.59 -0.82; Ti 0.00 1.02 1.69; Al 1.82 2.01 -0.63; Al -1.82 2.01 -0.63; Ti -1.57 -1.75 1.65; Ti 1.57 -1.75 1.65; Ti 0.00 0.90 -2.89; C -1.52 0.05 2.77; C 1.52 0.05 2.77; Al -3.11 -0.87 -0.65; Al 3.11 -0.87 -0.65"}, "the highest saddle for travel in all three dimensions, in r²SCAN": {"on a hop in which": "an atom of C moves 2.09 Å", "form": "The guest is on a site of C, 0.06 Å from its centre. An atom of C (3.5 Å from the guest) lies off the sites, or shares one.", "guest's nearest atoms' distances, Å": {"Ti": [2.18, 2.19, 2.19, 2.21, 2.22, 2.28]}, "guest's Bader charge, e": -0.89, "guest's Bader volume, Å³": 9.3, "quanta of the guest's vibrations, meV": [32, 41, 45], "relaxation volume, Å³": 5.4, "strain energy of the fixed cell, eV": 0.01, "atoms around the guest (x y z from it, Å)": "Ti -0.03 -1.81 -1.20; Ti 1.57 -0.88 1.24; Ti 0.04 1.78 1.28; Ti 1.58 0.97 -1.20; Ti -1.62 -0.90 1.21; Ti -1.66 0.85 -1.31; C -1.53 2.43 -0.15; C 1.49 -2.57 0.01; C 3.01 0.05 0.02; C -1.54 -2.60 0.01; C 1.49 2.68 0.04; C -3.08 -0.01 -0.02"}, "path": {"about": "These hops can be repeated without end, with any steps between forms that differ by under 0.35 Å, which are taken to have no barrier and aren't listed. Energies here are r²SCAN's with the quicker settings, which can be 0.1 eV or more off, over form A, which is the lowest. A form with no energy wasn't fully relaxed in DFT, and its shape may be a learned potential's.", "forms": {"A": {"energy, eV": 0.0, "form": "The guest lies 1.76 Å from the nearest site, which is one of Al.", "guest's nearest atoms' distances, Å": {"Al": [2.14, 2.14, 2.14], "Ti": [2.22, 2.22]}}, "B": {"energy, eV": null, "form": "The guest lies 1.17 Å from the nearest site, which is one of Al. Site with no atom of its own within 0.7 Å: Al (1.2 Å from the guest). An atom of Al (1.8 Å from the guest) lies off the sites, or shares one.", "guest's nearest atoms' distances, Å": {"Al": [1.77], "Ti": [2.04, 2.22, 2.22]}}, "C": {"energy, eV": null, "form": "The guest lies 1.29 Å from the nearest site, which is one of Al.", "guest's nearest atoms' distances, Å": {"Al": [1.75], "Ti": [2.11, 2.11, 2.11]}}}, "hops": [{"from": "A", "to": "B", "in which": "the guest moves 1.95 Å", "top, eV": 0.96}, {"from": "B", "to": "C", "top, eV": null, "note": "No saddle was shown to join these forms. The path is a learned potential's or a straight one, which DFT checked only by single points."}, {"from": "C", "to": "B", "top, eV": null, "note": "No saddle was shown to join these forms. The path is a learned potential's or a straight one, which DFT checked only by single points."}, {"from": "B", "to": "A", "in which": "the guest moves 1.95 Å", "top, eV": 0.96}]}, "notes_on_the_results": {"doubts": ["At a limiting saddle it's mostly the host's atoms that move, so its prefactor assumes a quantum of 20 meV for them."]}, "run_times": ["a perfect crystal, relaxed in r²SCAN in VASP, 5 runs (1 to 8 atoms): 50 to 968 s each on 32 vCPUs (AMD EPYC).", "a perfect crystal, relaxed in PBEsol in VASP, 4 runs (1 to 8 atoms): 27 to 442 s each on 32 vCPUs (AMD EPYC).", "a perfect crystal, relaxed in RPBE in VASP, 4 runs (1 to 8 atoms): 27 to 431 s each on 32 vCPUs (AMD EPYC, Intel Xeon).", "a perfect crystal, relaxed in r²SCAN+rVV10 in VASP, 4 runs (1 to 8 atoms): 52 to 837 s each on 32 vCPUs (AMD EPYC).", "a reference gas, relaxed in r²SCAN in VASP, with its vibrations, 3 runs (2 atoms): 197 to 355 s each on 16 vCPUs (AMD EPYC, Intel Xeon).", "a reference gas, relaxed in PBEsol in VASP, with its vibrations, 3 runs (2 atoms): 142 to 195 s each on 16 vCPUs (AMD EPYC, Intel Xeon).", "a reference gas, relaxed in RPBE in VASP, with its vibrations, 3 runs (2 atoms): 90 to 153 s each on 16 vCPUs (AMD EPYC).", "a reference gas, relaxed in r²SCAN+rVV10 in VASP, with its vibrations, 3 runs (2 atoms): 550 to 829 s each on 16 vCPUs (AMD EPYC).", "single points in r²SCAN and r²SCAN+rVV10 in VASP, with Bader charges by critic2, and r²SCAN's levels on the fine mesh, 6 runs (128 to 129 atoms): 2,391 to 10,213 s each on 32 vCPUs (AMD EPYC, Intel Xeon).", "a PBEsol single point in VASP, on the coarse mesh, 6 runs (128 to 129 atoms): 690 to 1,252 s each on 16 vCPUs (AMD EPYC).", "a RPBE single point in VASP, on the coarse mesh, 6 runs (128 to 129 atoms): 1,015 to 1,138 s each on 16 vCPUs (AMD EPYC, Intel Xeon).", "a search for forms and paths with the learned potential PET-OMat-S 1.0, which only proposes structures (129 atoms): 1,317 s on 8 vCPUs (AMD EPYC).", "a search for forms and paths with the learned potential PET-MAD-S 1.6, which only proposes structures (129 atoms): 2,725 s on 8 vCPUs (AMD EPYC).", "the choice of the next runs, with any further paths from the learned potential PET-OMat-S 1.0, 10 runs: 2 to 482 s each on 4 vCPUs (AMD EPYC, Intel Xeon).", "a r²SCAN single point in VASP, to screen a proposed structure, 29 runs (129 atoms): 571 to 1,123 s each on 16 vCPUs (AMD EPYC, Intel Xeon).", "a r²SCAN relaxation in VASP, with the guest's force constants (129 atoms): 1,701 s on 32 vCPUs (AMD EPYC).", "a r²SCAN search for a saddle in VASP, with the guest's force constants and a descent to its ends, 6 runs (129 atoms): 2,088 to 12,010 s each on 32 vCPUs (AMD EPYC, Intel Xeon).", "PBEsol single points in VASP, with and without spin, 2 runs (129 atoms): 1,637 to 1,945 s each on 16 vCPUs (AMD EPYC, Intel Xeon)."]}